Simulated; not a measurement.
{"series": "Pairs of an interstitial O with a defect on a site of Ga in β-Ga2O3, at the charge -2", "what_changes": "the partner", "about": "These values are gathered from the members' own records, and the series may have further members that aren't given here. A pair of members is compared in the methods that have both. The methods disagree on it if two put it in opposite orders, each by more than any stated margin, and it's otherwise too close to tell if one is within that margin. Signs are counted likewise. A percentage is null where the mean size is within the margin. Agreement between methods doesn't show that they're right.", "quantities": [{"quantity": "the relaxation volume with the Fermi level tied to the valence band's edge, in Å³", "methods_and_checks": ["Plane-wave PAW DFT, from supercells' stresses, with each method on its own lattice. Against measurements, and as a share of their mean size, HSE06 missed the volumes of 12 dopants in Si, Ge, GaAs and diamond by 20% on average, the pressure shifts of 16 levels in Si, Ge, GaAs and InP by 19%, and the traceless dipoles of 6 defects in Si and diamond by 26%, with every clear sign right. Most of those levels' shifts are largely the band's own. No other host was checked, and so no oxide or nitride."], "members": [{"member": "Al on a site of Ga", "HSE06": 6.1, "DD-r²SCAN": 5.7, "r²SCAN": 6.4}, {"member": "In on a site of Ga", "HSE06": 15.1, "DD-r²SCAN": 14.5, "r²SCAN": 15.4}], "agreement": {"margin": 0.7, "all methods": {"on_each_member's_sign": {"agree": 2, "disagree": 0}, "on_each_pair's_order": {"agree": 1, "disagree": 0}}, "DD-r²SCAN against HSE06": {"on_each_member's_sign": {"agree": 2, "disagree": 0}, "on_each_pair's_order": {"agree": 1, "disagree": 0}, "mean_difference": -0.5, "mean_absolute_difference_as_percent_of_the_mean_size": 4.7, "mean_absolute_difference_in_changes_between_members_as_percent_of_their_mean_size": 2.2}, "r²SCAN against HSE06": {"on_each_member's_sign": {"agree": 2, "disagree": 0}, "on_each_pair's_order": {"agree": 1, "disagree": 0}, "mean_difference": 0.3, "mean_absolute_difference_as_percent_of_the_mean_size": 2.8, "mean_absolute_difference_in_changes_between_members_as_percent_of_their_mean_size": 0.0}}}]}